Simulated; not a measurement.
{"material": "amorphous Al₆₃Si₃₇ oxynitride with 37% N", "family": "silicate, aluminate and oxynitride glasses", "design": {"Al": 63, "Mg": 0, "Sr": 0, "La": 0, "Y": 0, "Sc": 0, "Ta": 0, "Ti": 0, "nitrogen": 37}, "nominal_atomic_percent": {"Al": 26.01, "Si": 15.28, "O": 36.99, "N": 21.72}, "method": "One small cell of this glass, which a learned potential quenched from the melt. r²SCAN in the DFT code relaxed the atoms without spin, in a cell whose volume the potential had set, and HSE06 was run on the result. A gap lies between a cell's highest filled and lowest empty levels at Γ, so tail and defect states count. The formation energy is from the elements' crystals and O₂ and N₂ molecules, with no correction. The quench is many orders of magnitude faster than any real melt's, and the glass has no hydrogen or pores, so a deposited film may be denser or lighter. This composition may crystallise, unmix or lose nitrogen when it is really melted.", "check_against_measurements": "None of these values has been checked against measurements.", "atoms_in_the_cell": {"Al": 22, "N": 18, "O": 30, "Si": 12}, "shows_crystalline_order": false, "formation_energy_ev_per_atom": -2.288, "r2scan_gap_ev": 3.524, "hse06_gap_ev": 4.421, "relaxation": {"converged": true, "steps": 7, "energy_change_ev": -0.095, "largest_force_left_ev_per_angstrom": 0.017}, "structure_from_the_learned_potential": {"cubic_cell_side_angstrom": 9.823, "positions_angstrom": {"Al": [[2.721, 6.543, 2.027], [1.948, 3.77, 7.066], [2.958, 4.42, 4.269], [5.384, 4.663, 2.083], [7.733, 9.261, 7.662], [4.03, 2.043, 2.342], [5.153, 8.634, 7.25], [0.263, 6.625, 4.354], [9.167, 2.343, 6.048], [7.12, 8.642, 4.538], [9.057, 8.568, 0.939], [9.432, 5.336, 7.171], [5.383, 0.367, 9.78], [7.46, 5.571, 9.718], [9.728, 5.501, 1.728], [4.205, 3.185, 9.237], [2.787, 8.638, 5.309], [2.416, 6.174, 6.081], [6.92, 0.79, 2.255], [9.133, 2.889, 3.508], [7.174, 7.121, 2.401], [7.65, 4.952, 4.596]], "N": [[3.927, 5.497, 3.111], [7.842, 3.074, 4.914], [6.541, 5.563, 3.288], [0.476, 2.136, 4.63], [3.574, 9.376, 6.789], [4.92, 8.422, 0.465], [5.882, 5.888, 0.728], [2.348, 0.126, 4.144], [5.186, 6.947, 7.988], [5.648, 7.956, 3.418], [1.425, 5.717, 7.623], [3.426, 4.48, 6.084], [6.001, 5.436, 5.761], [8.994, 9.05, 9.005], [6.874, 8.167, 6.333], [3.141, 6.263, 0.217], [5.101, 0.576, 1.997], [7.866, 5.875, 7.982]], "O": [[1.519, 0.632, 8.367], [2.465, 1.972, 6.442], [3.097, 8.325, 2.367], [8.954, 5.754, 5.509], [8.443, 7.62, 3.812], [1.357, 7.607, 5.456], [0.118, 3.559, 7.064], [6.867, 0.665, 4.209], [9.398, 1.923, 9.536], [8.374, 1.969, 2.179], [3.864, 7.141, 5.218], [9.122, 4.572, 3.066], [2.599, 3.757, 8.77], [6.138, 9.8, 8.198], [7.577, 9.004, 1.815], [5.291, 3.883, 8.07], [6.793, 1.557, 0.385], [4.012, 1.41, 8.825], [1.034, 6.552, 2.619], [5.388, 2.607, 5.809], [8.854, 0.908, 7.116], [3.041, 2.707, 3.825], [0.628, 9.163, 1.829], [5.687, 2.82, 3.194], [4.421, 3.36, 1.142], [0.819, 4.972, 0.398], [8.521, 6.71, 1.101], [2.559, 1.171, 1.727], [8.015, 4.024, 0.507], [1.506, 5.24, 4.756]], "Si": [[2.951, 0.826, 7.641], [4.743, 8.758, 2.115], [5.13, 6.364, 4.156], [2.003, 5.321, 9.198], [2.049, 1.672, 4.73], [9.757, 0.654, 8.578], [6.388, 2.273, 4.577], [5.038, 4.109, 6.483], [6.574, 6.508, 7.066], [4.772, 6.84, 9.65], [8.155, 2.443, 0.575], [1.994, 9.695, 2.463]]}}, "structure_relaxed_by_dft": {"cubic_cell_side_angstrom": 9.823, "positions_angstrom": {"Al": [[2.733, 6.554, 2.028], [1.938, 3.789, 7.063], [2.972, 4.422, 4.277], [5.393, 4.672, 2.089], [7.728, 9.258, 7.669], [4.03, 2.035, 2.342], [5.152, 8.622, 7.242], [0.26, 6.619, 4.356], [9.171, 2.351, 6.048], [7.117, 8.623, 4.529], [9.054, 8.564, 0.946], [9.446, 5.357, 7.188], [5.386, 0.357, 9.777], [7.466, 5.567, 9.728], [9.761, 5.515, 1.713], [4.177, 3.174, 9.243], [2.79, 8.641, 5.304], [2.415, 6.182, 6.058], [6.925, 0.784, 2.241], [9.13, 2.901, 3.503], [7.157, 7.097, 2.381], [7.594, 4.955, 4.68]], "N": [[3.936, 5.498, 3.107], [7.842, 3.082, 4.911], [6.548, 5.556, 3.32], [0.47, 2.133, 4.627], [3.564, 9.354, 6.806], [4.914, 8.428, 0.449], [5.91, 5.931, 0.765], [2.349, 0.133, 4.147], [5.196, 6.95, 7.997], [5.648, 7.947, 3.392], [1.445, 5.722, 7.598], [3.435, 4.483, 6.092], [6.02, 5.412, 5.809], [8.973, 9.051, 9.014], [6.87, 8.165, 6.33], [3.156, 6.247, 0.226], [5.102, 0.581, 1.979], [7.883, 5.89, 8.005]], "O": [[1.507, 0.623, 8.356], [2.448, 1.965, 6.43], [3.102, 8.341, 2.355], [8.955, 5.746, 5.515], [8.437, 7.61, 3.815], [1.361, 7.613, 5.443], [0.119, 3.566, 7.067], [6.857, 0.66, 4.211], [9.412, 1.936, 9.525], [8.382, 1.96, 2.172], [3.871, 7.136, 5.207], [9.188, 4.555, 3.019], [2.589, 3.775, 8.765], [6.132, 9.789, 8.195], [7.571, 8.994, 1.817], [5.278, 3.871, 8.099], [6.812, 1.524, 0.386], [3.995, 1.411, 8.813], [1.056, 6.553, 2.611], [5.4, 2.602, 5.828], [8.849, 0.909, 7.118], [3.033, 2.71, 3.828], [0.628, 9.167, 1.82], [5.678, 2.808, 3.21], [4.426, 3.358, 1.144], [0.774, 5.009, 0.325], [8.532, 6.704, 1.113], [2.538, 1.196, 1.73], [7.967, 4.001, 0.503], [1.519, 5.248, 4.745]], "Si": [[2.941, 0.818, 7.629], [4.745, 8.765, 2.099], [5.118, 6.373, 4.152], [2.01, 5.35, 9.18], [2.044, 1.676, 4.729], [9.742, 0.649, 8.583], [6.388, 2.271, 4.586], [5.039, 4.1, 6.512], [6.584, 6.505, 7.088], [4.78, 6.842, 9.652], [8.151, 2.432, 0.568], [1.996, 9.702, 2.461]]}}, "run_times": ["a learned potential's quench at 7 K/ps in LAMMPS, 4 melts to a run, 4 runs (402 atoms): 4,889 to 5,188 s each on 4 vCPUs (AMD EPYC).", "a learned potential's quench of 6 small cells in LAMMPS (80 atoms): 281 s on 4 vCPUs (AMD EPYC).", "r²SCAN relaxation, 6 runs (80 to 82 atoms): 16 to 31 s each on 16 vCPUs (AMD EPYC, Intel Xeon).", "r²SCAN single point, 6 runs (80 to 82 atoms): 5 to 14 s each on 16 vCPUs (AMD EPYC, Intel Xeon).", "HSE06 single point, 6 runs (80 to 82 atoms): 11 to 37 s each on 16 vCPUs (AMD EPYC, Intel Xeon)."]}